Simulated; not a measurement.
{"property": "how strain changes a point defect's energies", "host": "silicon", "formula": "Si", "defect": "Ga on a site of Si paired with Sn on a site of Si", "symbol": "Ga_Si–Sn_Si", "method": "Plane-wave PAW DFT, in a supercell of 256 sites with one k-point away from Γ, Gaussian smearing of 0.01 eV and no symmetry, at 0 K and without vibrations, dispersion or spin–orbit coupling. Each charge starts from its own lowest site, structure and spin, which a search of many sites, rebonded shapes and random moves had found in r²SCAN and HSE06, without strain and with an older build. HSE06 relaxed the atoms to 0.005 eV/Å without strain, and to 0.01 at each strain of the series. DD-r²SCAN and r²SCAN each moved the atoms again, without strain. Each method has its own lattice and elastic constants, and its cutoff's middle is 390 eV in HSE06, 450 eV in DD-r²SCAN and 450 eV in r²SCAN. DD-r²SCAN is a dielectric-dependent global hybrid on r²SCAN, whose 8.5% of exact exchange is the inverse of r²SCAN's optical permittivity. G₀W₀ gives only the slope of the host's gap, on r²SCAN's orbitals and lattice and among 6×6×6 k-points, and warned that its gap or screening isn't converged. Each relaxed cell was searched for lower electronic states, with an open shell's net spin held. A strained one starts from the unstrained structure and magnetic order, so another form may come lower under strain. Dipoles come from the stress less the perfect supercell's, averaged over the defect's own symmetry. Charged formation energies have Kumagai and Oba's correction, with r²SCAN's static permittivity and its slope in the strain. Their dipoles take the band edge's own slope, in place of the program's estimated offset.", "known_error": "Against measurements, and as a share of their mean size, HSE06 missed the volumes of 12 dopants in Si, Ge, GaAs and diamond by 20% on average, the pressure shifts of 16 levels in Si, Ge, GaAs and InP by 19%, and the traceless dipoles of 6 defects in Si and diamond by 26%, with every clear sign right. Most of those levels' shifts are largely the band's own. No other host was checked, and so no oxide or nitride.", "definitions": "Strain and stress are positive in tension. The conventional cell's a lies along x and its b in the plane of x and y, and tensors are listed as xx, yy, zz, yz, xz and xy. The elastic dipole is minus the formation energy's slope in the strain, with the atoms' chemical potentials fixed. The relaxation volume is that energy's slope in the pressure, where 1 Å³ is 6.24 meV/GPa. It's the crystal's change of volume at a fixed number of sites. An atom's listed neighbours are only its nearest, and may leave out bonds that are over about a tenth longer. A charged defect's values depend on where its electrons go, and have the Fermi level tied to the valence band's top unless they name the conduction band. Where a strain splits either edge, dipoles and slopes take its mean, while the series takes the highest valence state and the lowest conduction one. Under biaxial strain the crystal is a film on the named plane with a free face, and under uniaxial stress a bar along the named direction with free sides, both by linear elasticity. Slopes are for the printed orientation under each equivalent plane or direction. The series takes at each sign the one that lowers the energy most, as if the defect could turn. Each charge is oriented and turned by itself, so the difference of two charges' printed slopes needn't be a level's.", "notes": ["At the charge -1: In the search this pair lay above its separated parts at every Fermi level, so it isn't bound, and would last only while they can't move."], "host_crystal": {"space_group": "Fd-3m", "a_b_c_Å": {"HSE06": [5.439, 5.439, 5.439], "DD-r²SCAN": [5.438, 5.438, 5.438], "r²SCAN": [5.444, 5.444, 5.444]}, "volume_per_atom_Å3": {"HSE06": 20.11, "DD-r²SCAN": 20.1, "r²SCAN": 20.17}, "bulk_modulus_GPa": {"HSE06": 98, "DD-r²SCAN": 99, "r²SCAN": 97}, "elastic_constants_in_HSE06_GPa": {"C11": 169, "C12": 63, "C44": 81}, "band_gap_eV": {"HSE06": 1.14, "DD-r²SCAN": 1.13, "r²SCAN": 0.77}, "gap_under_pressure_meV_per_GPa": {"HSE06": -17.8, "DD-r²SCAN": -17.0, "r²SCAN": -17.7, "G₀W₀": -15.4}, "dipole_to_add_per_unit_charge_for_the_conduction_band_in_HSE06_eV": [-1.7, -1.7, -1.7, 0.0, 0.0, 0.0]}, "states": [{"charge": 1, "net_spin_μB": 0, "structure_in_HSE06": {"point_group_within_0.04_Å": "3m", "in_words": "One Sn has 3 Si at 2.52 Å and 1 Ga at 2.82 Å, and lies on a site of Si, which in the perfect crystal has 4 neighbours at a mean 2.35 Å. One Ga has 3 Si at 2.36 Å and 1 Sn at 2.82 Å, and lies 0.36 Å from a site of Si, which in the perfect crystal has 4 neighbours at a mean 2.35 Å.", "nearest_atoms_Å": ["Ga -0.81 0.81 0.81", "Sn 0.81 -0.81 -0.81", "Si 0.85 2.00 2.00", "Si -2.00 2.00 -0.85", "Si -2.00 -0.85 2.00", "Si -0.77 -2.20 -2.20", "Si 2.20 0.77 -2.20", "Si 2.20 -2.20 0.78"]}, "Bader_charges_and_volumes_in_HSE06": "Sn +0.19 e and 27.2 Å³; Ga +0.17 e and 19.6 Å³", "elastic_dipole_eV": {"HSE06": [9.4, 9.4, 9.4, -4.9, 4.9, 4.9], "DD-r²SCAN": [9.0, 9.0, 9.0, -5.1, 5.1, 5.1], "r²SCAN": [8.9, 8.9, 8.9, -5.1, 5.1, 5.1]}, "relaxation_volume_Å3": {"HSE06": 15.3, "DD-r²SCAN": 14.6, "r²SCAN": 14.7}, "relaxation_volume_with_the_Fermi_level_at_the_conduction_band_Å3": {"HSE06": 12.5, "DD-r²SCAN": 11.9, "r²SCAN": 11.9}, "slopes_of_the_formation_energy": {"meV_per_%_of_biaxial_strain": {"(0 0 1), (0 1 0), (1 0 0)": {"HSE06": -118, "DD-r²SCAN": -114, "r²SCAN": -113}}, "meV_per_%_of_strain_under_uniaxial_stress": {"[1 1 0], [1 0 1], [0 1 -1]": {"HSE06": -107, "DD-r²SCAN": -108, "r²SCAN": -107}, "[1 -1 0], [1 0 -1], [0 1 1]": {"HSE06": -4, "DD-r²SCAN": 0, "r²SCAN": 1}}}}, {"charge": 0, "net_spin_μB": 1, "structure_in_HSE06": {"point_group_within_0.04_Å": "3m", "in_words": "One Sn has 3 Si at 2.53 Å and 1 Ga at 2.69 Å, and lies on a site of Si, which in the perfect crystal has 4 neighbours at a mean 2.35 Å. One Ga has 3 Si at 2.36 Å and 1 Sn at 2.69 Å, and lies 0.29 Å from a site of Si, which in the perfect crystal has 4 neighbours at a mean 2.35 Å. The largest moments, in μB, are 0.22 on Sn and 0.14 on Ga.", "nearest_atoms_Å": ["Ga -0.78 0.78 0.78", "Sn 0.78 -0.78 -0.78", "Si 0.82 2.01 2.01", "Si -2.01 2.01 -0.82", "Si -2.01 -0.82 2.01", "Si -0.74 -2.21 -2.21", "Si 2.21 0.74 -2.21", "Si 2.21 -2.21 0.74"]}, "Bader_charges_and_volumes_in_HSE06": "Sn +0.15 e and 26.9 Å³; Ga +0.18 e and 19.2 Å³", "elastic_dipole_eV": {"HSE06": [9.1, 9.1, 9.1, -2.6, 2.6, 2.6], "DD-r²SCAN": [8.9, 8.9, 8.9, -2.6, 2.6, 2.6], "r²SCAN": [8.7, 8.7, 8.7, -2.6, 2.6, 2.6]}, "relaxation_volume_Å3": {"HSE06": 14.9, "DD-r²SCAN": 14.4, "r²SCAN": 14.4}, "slopes_of_the_formation_energy": {"meV_per_%_of_biaxial_strain": {"(0 0 1), (0 1 0), (1 0 0)": {"HSE06": -115, "DD-r²SCAN": -112, "r²SCAN": -110}}, "meV_per_%_of_strain_under_uniaxial_stress": {"[1 1 0], [1 0 1], [0 1 -1]": {"HSE06": -81, "DD-r²SCAN": -80, "r²SCAN": -79}, "[1 -1 0], [1 0 -1], [0 1 1]": {"HSE06": -26, "DD-r²SCAN": -25, "r²SCAN": -24}}}}, {"charge": -1, "net_spin_μB": 0, "structure_in_HSE06": {"point_group_within_0.04_Å": "3m", "in_words": "One Sn has 3 Si at 2.53 Å and 1 Ga at 2.55 Å, and lies on a site of Si, which in the perfect crystal has 4 neighbours at a mean 2.35 Å. One Ga has 3 Si at 2.36 Å and 1 Sn at 2.55 Å, and lies 0.22 Å from a site of Si, which in the perfect crystal has 4 neighbours at a mean 2.35 Å.", "nearest_atoms_Å": ["Sn -0.73 -0.73 0.73", "Ga 0.73 0.73 -0.73", "Si 2.02 -0.77 -2.02", "Si -0.77 2.02 -2.02", "Si 2.02 2.02 0.77", "Si -2.21 0.69 2.21", "Si -2.21 -2.21 -0.69", "Si 0.69 -2.21 2.21"]}, "Bader_charges_and_volumes_in_HSE06": "Sn +0.12 e and 26.4 Å³; Ga +0.19 e and 18.5 Å³", "elastic_dipole_eV": {"HSE06": [8.9, 8.9, 8.9, 0.2, 0.2, -0.2], "DD-r²SCAN": [8.7, 8.7, 8.7, 0.1, 0.1, -0.1], "r²SCAN": [8.5, 8.5, 8.5, 0.1, 0.1, -0.1]}, "relaxation_volume_Å3": {"HSE06": 14.5, "DD-r²SCAN": 14.0, "r²SCAN": 14.1}, "relaxation_volume_with_the_Fermi_level_at_the_conduction_band_Å3": {"HSE06": 17.4, "DD-r²SCAN": 16.8, "r²SCAN": 16.9}, "slopes_of_the_formation_energy": {"meV_per_%_of_biaxial_strain": {"(0 0 1), (0 1 0), (1 0 0)": {"HSE06": -112, "DD-r²SCAN": -110, "r²SCAN": -108}}, "meV_per_%_of_strain_under_uniaxial_stress": {"[1 1 0], [1 0 -1], [0 1 -1]": {"HSE06": -50, "DD-r²SCAN": -50, "r²SCAN": -49}, "[1 -1 0], [0 1 1], [1 0 1]": {"HSE06": -54, "DD-r²SCAN": -53, "r²SCAN": -52}}}}], "levels": [{"transition": "(+1/0)", "notes": ["In HSE06, DD-r²SCAN and r²SCAN it lies outside the gap."], "above_the_valence_band_eV": {"HSE06": -0.1, "DD-r²SCAN": -0.1, "r²SCAN": -0.19}, "growth_of_its_distance_from_the_valence_band_meV_per_GPa": {"HSE06": -3, "DD-r²SCAN": -2, "r²SCAN": -2}, "growth_of_its_distance_from_the_conduction_band_meV_per_GPa": {"HSE06": -15, "DD-r²SCAN": -15, "r²SCAN": -15}}, {"transition": "(0/-1)", "above_the_valence_band_eV": {"HSE06": 0.22, "DD-r²SCAN": 0.22, "r²SCAN": 0.08}, "growth_of_its_distance_from_the_valence_band_meV_per_GPa": {"HSE06": -2, "DD-r²SCAN": -2, "r²SCAN": -2}, "growth_of_its_distance_from_the_conduction_band_meV_per_GPa": {"HSE06": -15, "DD-r²SCAN": -15, "r²SCAN": -16}}], "agreement_of_the_methods": "Each of the defect's volumes and slopes has 3 methods. Of the 15 that aren't close to zero, they agree on every sign, and their range is a median 4% of the largest size. They agree on the order of the charges' volumes.", "series_in_HSE06": {"hydrostatic_pressure": {"volume_change_%": [-1.5, 0.0, 1.5], "pressure_GPa": [1.52, 0.0, -1.42], "band_gap_eV": [1.109, 1.136, 1.162], "charge_+1": {"change_in_formation_energy_meV": [142, 0, -140], "the_same_at_the_conduction_band_meV": [115, 0, -114], "mean_distance_from_Sn_to_its_3_nearest_Si_Å": [2.515, 2.525, 2.534], "mean_distance_from_Ga_to_its_3_nearest_Si_Å": [2.349, 2.36, 2.372]}, "charge_0": {"change_in_formation_energy_meV": [138, 0, -136], "mean_distance_from_Sn_to_its_3_nearest_Si_Å": [2.517, 2.528, 2.539], "mean_distance_from_Ga_to_its_3_nearest_Si_Å": [2.352, 2.363, 2.376]}, "charge_-1": {"change_in_formation_energy_meV": [134, 0, -132], "mean_distance_from_Sn_to_its_3_nearest_Si_Å": [2.515, 2.526, 2.537], "mean_distance_from_Ga_to_its_3_nearest_Si_Å": [2.351, 2.362, 2.374]}, "(+1/0)_above_the_valence_band_eV": [-0.099, -0.095, -0.091], "notes": ["At -1.5%, 0 and +1.5%, (+1/0) lies in the valence band, so the charge +1 isn't stable in the gap there, though the supercell holds it."], "(0/-1)_above_the_valence_band_eV": [0.219, 0.222, 0.226]}, "biaxial_strain_on_(0 0 1)_unless_another_is_named": {"strain_%": [-2.0, -1.0, 0.0, 1.0, 2.0], "stress_GPa": [-3.92, -1.9, 0.0, 1.8, 3.49], "volume_change_per_unit_strain": 1.26, "band_gap_eV": [0.89, 1.015, 1.136, 0.965, 0.799], "rise_of_the_valence_top_beyond_its_mean_slope_meV": [97, 46, 0, 86, 169], "what_spin–orbit_coupling_would_add_to_that_rise_meV": [0, 0, 0, -14, -16], "charge_+1": {"change_in_formation_energy_meV": [205, 128, 0, -60, -162], "the_same_at_the_conduction_band_meV": [-41, 7, 0, -232, -499], "mean_distance_from_Sn_to_its_3_nearest_Si_Å": [2.517, 2.52, 2.525, 2.535, 2.548], "mean_distance_from_Ga_to_its_3_nearest_Si_Å": [2.352, 2.355, 2.36, 2.372, 2.387]}, "charge_0": {"change_in_formation_energy_meV": [179, 102, 0, -126, -268], "mean_distance_from_Sn_to_its_3_nearest_Si_Å": [2.513, 2.52, 2.528, 2.537, 2.548], "mean_distance_from_Ga_to_its_3_nearest_Si_Å": [2.348, 2.355, 2.363, 2.374, 2.386]}, "charge_-1": {"change_in_formation_energy_meV": [125, 66, 0, -198, -394], "mean_distance_from_Sn_to_its_3_nearest_Si_Å": [2.508, 2.517, 2.526, 2.535, 2.544], "mean_distance_from_Ga_to_its_3_nearest_Si_Å": [2.343, 2.353, 2.362, 2.372, 2.383]}, "(+1/0)_above_the_valence_band_eV": [-0.121, -0.122, -0.095, -0.16, -0.201], "notes": ["At -2%, -1%, 0, +1% and +2%, (+1/0) lies in the valence band, so the charge +1 isn't stable in the gap there, though the supercell holds it."], "(0/-1)_above_the_valence_band_eV": [0.169, 0.186, 0.222, 0.15, 0.096]}, "uniaxial_stress_along_[1 1 0]_unless_another_is_named": {"strain_%": [-1.0, 0.0, 1.0], "stress_GPa": [-1.76, 0.0, 1.7], "volume_change_per_unit_strain": 0.59, "band_gap_eV": [1.027, 1.136, 1.048], "rise_of_the_valence_top_beyond_its_mean_slope_meV": [74, 0, 40], "what_spin–orbit_coupling_would_add_to_that_rise_meV": [-13, 0, -5], "charge_+1": {"direction": ["[1 -1 0]", null, "[1 1 0]"], "change_in_formation_energy_meV": [44, 0, -66], "the_same_at_the_conduction_band_meV": [-65, 0, -155], "mean_distance_from_Sn_to_its_3_nearest_Si_Å": [2.525, 2.525, 2.53], "mean_distance_from_Ga_to_its_3_nearest_Si_Å": [2.361, 2.36, 2.367]}, "charge_0": {"direction": ["[1 -1 0]", null, "[1 1 0]"], "change_in_formation_energy_meV": [14, 0, -80], "mean_distance_from_Sn_to_its_3_nearest_Si_Å": [2.526, 2.528, 2.533], "mean_distance_from_Ga_to_its_3_nearest_Si_Å": [2.361, 2.363, 2.37]}, "charge_-1": {"direction": ["[1 1 0]", null, "[1 -1 0]"], "change_in_formation_energy_meV": [-24, 0, -94], "mean_distance_from_Sn_to_its_3_nearest_Si_Å": [2.522, 2.526, 2.531], "mean_distance_from_Ga_to_its_3_nearest_Si_Å": [2.359, 2.362, 2.369]}, "(+1/0)_above_the_valence_band_eV": [-0.125, -0.095, -0.109], "notes": ["At -1%, 0 and +1%, (+1/0) lies in the valence band, so the charge +1 isn't stable in the gap there, though the supercell holds it."], "(0/-1)_above_the_valence_band_eV": [0.184, 0.222, 0.209]}}, "run_times": ["HSE06 relaxation and search for lower states of the perfect supercell, in the DFT code (256 atoms): 30 s on one H200.", "HSE06 relaxation and search for lower states, in the DFT code, 3 runs (256 atoms): 41 to 42 s each on one H100.", "HSE06 relaxations and searches for lower states under strain of the perfect supercell, in the DFT code, 2 runs (256 atoms): 59 to 105 s each on one H100.", "HSE06 relaxations and searches for lower states under strain of the perfect supercell, in the DFT code, 2 runs (256 atoms): 61 to 65 s each on one H200.", "HSE06 relaxations and searches for lower states under strain, in the DFT code, 3 runs (256 atoms): 248 to 279 s each on one H100.", "DD-r²SCAN relaxation and search for lower states of the perfect supercell, in the DFT code (256 atoms): 47 s on one H200.", "DD-r²SCAN relaxation and search for lower states, in the DFT code, 3 runs (256 atoms): 52 to 59 s each on one H100.", "r²SCAN relaxation and search for lower states of the perfect supercell, in the DFT code (256 atoms): 158 s on 16 vCPUs (AMD EPYC).", "r²SCAN relaxation and search for lower states, in the DFT code, 3 runs (256 atoms): 370 to 546 s each on 16 vCPUs (AMD EPYC 9755, Intel Xeon)."]}